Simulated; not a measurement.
{"film": "amorphous Sn–Zn oxide (Sn:Zn = 1:2)", "defect": "an oxygen vacancy", "series": "Oxygen vacancies in amorphous Sn–Zn oxide (Sn:Zn = 1:2), from site to site", "method": "Plane-wave PAW DFT in our DFT code, at the one k-point (¼, ¼, ¼) and at the film's own fixed lattice. r²SCAN found the structures, with the middle of a smooth cutoff at 330 eV in the searches and then at 540 eV. HSE06, DD-PBE0 and HISS are single points at those structures, at 510 eV. DD-PBE0 has 1/ε∞ = 0.269 of exact exchange, by the film's calculated ε∞, and HISS is a double range-separated hybrid. An even number of electrons was relaxed without spin, and then tested for a lower magnetic state in r²SCAN, but in the hybrids only at saddles with a narrow gap. \"HSE06, relaxed\" is no single point, but has each structure converged again in HSE06. At each charge DFT relaxed starting structures about the site, and for a full shell that stayed there a learned potential proposed more. The lowest form at the site was taken, which needn't be the lowest in the cell. Where hops were searched, it then settled, step by step, into any lower minimum that it reaches with its electrons kept, either over less than 0.2 eV or, if that minimum is no hop away, by a way no higher than its lowest hop. Values are for the settled form unless they say otherwise. A vacancy lies at that O site of the perfect film which is left over when all O are matched to those by the least movement, so it can move while trapped electrons stay on some of the same metals. An ionised one often settles at another site, and its main level then includes that move. Annealing, which wasn't done, would let an ionised one find lower sites and the glass close up further about it, and so raise its levels. Where no other start held two electrons, some moved metals or an O by 1 to 3 Å to make room for them, and how fast such a form arises is unknown. A hop moves an O or H by over 1.5 Å to another site, or changes what an H is bonded to. It keeps any trapped electrons at every minimum and saddle on its way, and in r²SCAN has a barrier back of at least 0.15 eV. Its barrier is r²SCAN's highest saddle over the start, with no zero-point energy or correction for images. Where it has several, those within 0.1 eV of that one were tested too, and some lower ones, as where its prefactor is large. Its rate adds the waiting time over any of them that lengthens the wait by a quarter or more in some method. An untested one may still be the slowest. A rate is along that one way, and counts no time in any minimum but the start. A hop's end may fall further. A single hop may be undone, so these aren't the activation energies of diffusion. Climbing-image nudged elastic bands (NEBs) ran towards the likeliest neighbouring minima. A saddle was sought at each hump, and any that converged was relaxed down both sides, until saddles, or NEBs with no hump, joined the two ends, or a few rounds had run. The lowest hops found are given, with each sort of end in turn. Rates are from harmonic transition-state theory with quantum modes and no thermal expansion, times Skodje and Truhlar's tunnelling factor for a parabolic barrier. A prefactor is one saddle's rate divided by exp(−barrier/kT), so it includes the zero-point energy, which the barrier leaves out. Every method's rate has r²SCAN's prefactor, in which any other mode within 15 cm⁻¹ of zero counts as 15. The modes are the whole cell's, at the lower cutoff. Structures and charges are r²SCAN's. A metal counts as bonded to O and to H within 2.6 and 2.35 Å for Sn and 2.5 and 2.25 Å for Zn. A bond to O is broken or made if it passes that by 0.15 Å on both sides. Coordinates are in Å from the O, the vacant site, the H or the middle of two H.", "film's_making": "The film is modelled by 6 cubic and periodic cells of 154 atoms, with no surface and no hydrogen of their own. They're fully oxidised (Sn at +4, Zn at +2), so no cation dopes them, and they have no carriers. A learned potential cooled each from a melt, at 30 K/ps from 1,900 to 700 K, at no pressure. Its cations began mixed at random, and cells so small can't show whether they would separate. 1 more of this film's cells was dropped for beginning to crystallise. r²SCAN relaxed the cells to zero pressure, though a cube keeps a shear stress, mostly of 1 to 2 GPa, and aged them: it put a vacancy (neutral, and +2) or a proton at each O, or a hydride beside each metal atom, relaxed, undid that and relaxed again, and kept forms that were over 0.04 eV lower with no O–O or metal–metal bond. A wider search can still find lower ones. A sputtered or ALD film isn't made so, and its structure may differ.", "known_errors": "A random sample of defects was repeated, across some tens of amorphous oxides of In or Sn with various other cations. At the same structures, 55 r²SCAN barriers differed in VASP by 0.04 eV (root mean square; 5% of their mean). Against the RPA at the same structures, 227 barriers differed by 14% of their mean in r²SCAN, 8% in HSE06, 7% in DD-PBE0 and 18% in HISS (root mean squares). On average r²SCAN's were 7% lower, and HISS's 7% higher. The following tests are of the same methods in amorphous In–Ga–Zn oxides, and not in this film. At 34 sites r²SCAN's search was repeated with twice the effort and another seed. Of their 50 lowest barriers, 37 stayed within 0.05 eV. The rest moved by a median of 24%, and three several-fold, mostly as the defect began in another form. At the full cutoff and with opposite finite differences, 12 hops' r²SCAN prefactors moved by 0.08 of a decade (root mean square; 20%), but the harmonic approximation itself wasn't tested. Converged again in cells eight times as large, in r²SCAN at the lower cutoff, 61 barriers moved by 0.10 eV (root mean square; 12% of their mean), and most where the defect rearranges the film widely. Nine more had saddles whose filled level lay over r²SCAN's conduction edge or within 0.3 eV of it, and at least four of those ionised. Even with their electrons kept at the defect, the nine fell by 25% on average (17% in HSE06 at those structures), and two by over 75%. ", "lab_check": "Nothing that this method gives for defects in this film has been checked against measurements. Against six measured amorphous oxides with Sn or Mg, HSE06's gaps were on average 31% too narrow, and HISS's and DD-PBE0's 12 and 15% off (root mean squares). What follows is of the same method in oxides of In, Ga and Zn alone. We found no measured barrier or rate that is known to be this defect's, so these values are unchecked. Models of films' anneals and transistors' drift that were built on like calculations have missed their tests against measurements.", "cell": {"atoms": "Sn22 Zn44 O88", "side_Å": 12.32, "film's_density_g/cm³": 5.98}, "site": "cell 4, site 98 (Sn2Zn), an O that was chosen at random, apart from its cell's others", "charges": [{"charge": "+2", "start": {"vacant_O_site_in_the_perfect_film,_which_isn't_the_chosen_one": {"its_metals_(and_how_many_O_each_has)": "Zn at 1.90 Å (4 O), Sn at 2.08 Å (6 O), Zn at 2.09 Å (5 O)", "Bader_charge_e": -1.28, "electron's_potential_energy_over_the_mean_at_O_eV": 0.65}}, "search": "20 relaxations at neighbouring places, 57 NEBs and 64 saddles", "hops": [{"hop": "the vacancy moves", "saddles_on_the_way": 3, "at_the_highest": "a rearrangement on the way", "film's_change": {"furthest_move": "O by 1.63 Å", "move_over_0.5_Å": "4 O, 1 Sn and 2 Zn", "bonds_broken": "2 Sn–O and 1 Zn–O", "bonds_made": "4 Sn–O and 3 Zn–O"}, "saddle": {"its_unstable_mode_moves_most": "O", "moving_O's_metals": "Zn at 1.90 Å (4 O), Zn at 1.96 Å (4 O), Zn at 2.05 Å (4 O), Sn at 2.57 Å (6 O)", "atoms_within_3.5_Å_of_the_moving_O_xyz": "O 0.00 0.00 0.00; Zn 1.48 0.33 -1.15; Zn -1.49 -0.50 -1.17; Zn 0.31 -0.94 1.79; Sn 0.37 2.16 1.35; O 1.24 0.61 2.48; O -2.86 -0.22 0.27; O -1.53 1.79 1.71; O 2.12 1.96 0.38; O -2.23 1.26 -1.85; O 1.25 2.00 -2.25; O 2.97 -0.85 -1.03; O 0.25 -2.90 1.54; Zn -2.47 0.14 2.18; Zn -2.77 1.80 0.01; O -1.38 -1.23 2.88; Zn -0.70 2.18 -2.63", "imaginary_wavenumber_cm⁻¹": 40}, "end": {"metals_about_the_emptied_site": "SnZn3"}, "end_over_the_start_eV": {"r²SCAN": -0.06, "HSE06": 0.0, "DD-PBE0": 0.02, "HISS": 0.21, "HSE06, relaxed": -0.01}, "barrier_eV": {"r²SCAN": 0.87, "HSE06": 0.94, "DD-PBE0": 0.95, "HISS": 1.05}, "barrier's_range_across_methods": {"eV": 0.18, "percent_of_their_mean": 19}, "zero-point_change_eV": -0.03, "rates": {"100 °C": {"prefactor_THz": 15.0, "log10_of_the_rate_per_second": {"r²SCAN": 1.4, "HSE06": 0.5, "DD-PBE0": 0.3, "HISS": -1.0}, "range_in_decades": 2.4}, "250 °C": {"prefactor_THz": 14.0, "log10_of_the_rate_per_second": {"r²SCAN": 4.8, "HSE06": 4.1, "DD-PBE0": 4.0, "HISS": 3.1}, "range_in_decades": 1.7}, "400 °C": {"prefactor_THz": 14.0, "log10_of_the_rate_per_second": {"r²SCAN": 6.6, "HSE06": 6.1, "DD-PBE0": 6.0, "HISS": 5.3}, "range_in_decades": 1.3}}, "notes": ["At the saddle, a run in relaxed HSE06 failed."]}, {"hop": "the vacancy moves", "saddles_on_the_way": 2, "film's_change": {"furthest_move": "O by 2.26 Å", "move_over_0.5_Å": "7 O and 3 Zn", "bonds_broken": "7 Zn–O", "bonds_made": "6 Zn–O"}, "saddle": {"its_unstable_mode_moves_most": "O", "moving_O's_metals": "Zn at 1.82 Å (3 O), Sn at 1.99 Å (6 O), Zn at 2.37 Å (5 O)", "atoms_within_3.5_Å_of_the_moving_O_xyz": "O 0.00 0.00 0.00; Zn -0.27 1.34 1.20; Sn 1.76 -0.43 -0.82; Zn -0.69 -2.27 0.09; O 1.04 -2.39 -0.57; O -2.32 -1.38 -0.19; O 0.77 -0.55 -2.62; O 2.71 0.15 0.89; Zn 0.29 1.43 -2.58; O -1.58 0.94 2.50; O 0.98 2.79 0.98; Zn -2.95 -0.12 1.13; O 2.23 1.49 -1.67; Zn 2.01 -0.72 2.44", "imaginary_wavenumber_cm⁻¹": 126}, "end": {"metals_about_the_emptied_site": "SnZn3"}, "end_over_the_start_eV": {"r²SCAN": 0.51, "HSE06": 0.62, "DD-PBE0": 0.63, "HISS": 0.66}, "barrier_eV": {"r²SCAN": 1.37, "HSE06": 1.55, "DD-PBE0": 1.58, "HISS": 1.74, "HSE06, relaxed": 1.55}, "barrier's_range_across_methods": {"eV": 0.37, "percent_of_their_mean": 24}, "zero-point_change_eV": -0.09, "rates": {"100 °C": {"prefactor_THz": 7400.0, "log10_of_the_rate_per_second": {"r²SCAN": -2.7, "HSE06": -5.1, "DD-PBE0": -5.5, "HISS": -7.7, "HSE06, relaxed": -5.0}, "range_in_decades": 5.0}, "250 °C": {"prefactor_THz": 6100.0, "log10_of_the_rate_per_second": {"r²SCAN": 2.6, "HSE06": 0.8, "DD-PBE0": 0.6, "HISS": -1.0, "HSE06, relaxed": 0.9}, "range_in_decades": 3.6}, "400 °C": {"prefactor_THz": 5600.0, "log10_of_the_rate_per_second": {"r²SCAN": 5.5, "HSE06": 4.1, "DD-PBE0": 3.9, "HISS": 2.7, "HSE06, relaxed": 4.2}, "range_in_decades": 2.8}}, "notes": ["At the end, relaxing in HSE06 led to another structure, with a move of 0.9 Å, so that has no value.", "Its prefactor is unusually large, as the modes are much softer at the saddle. The harmonic rate may be too high, or another of its saddles may limit it."]}, {"hop": "the vacancy moves", "saddles_on_the_way": 5, "film's_change": {"furthest_move": "O by 2.77 Å", "move_over_0.5_Å": "8 O and 2 Zn", "bonds_broken": "3 Sn–O and 6 Zn–O", "bonds_made": "2 Sn–O and 8 Zn–O"}, "saddle": {"its_unstable_mode_moves_most": "O", "moving_O's_metals": "Sn at 2.02 Å (5 O), Sn at 2.06 Å (5 O), Zn at 2.25 Å (6 O)", "atoms_within_3.5_Å_of_the_moving_O_xyz": "O 0.00 0.00 0.00; Sn -1.38 1.48 -0.03; Sn 0.97 -1.07 -1.48; Zn 1.71 1.43 0.29; O 0.04 2.20 1.31; O 2.56 -0.02 -0.92; O -0.78 -1.79 -2.02; Sn -0.67 -1.45 2.32; O -2.08 -1.74 0.98; O 1.75 -2.47 -0.29; O 1.02 2.65 -1.25; O -2.52 0.84 -1.69; O -2.83 1.03 1.28; Zn -1.94 -2.69 -0.66; O -0.45 0.16 3.46", "imaginary_wavenumber_cm⁻¹": 48}, "end": {"metals_about_the_emptied_site": "Sn3"}, "end_over_the_start_eV": {"r²SCAN": 0.7, "HSE06": 0.7, "DD-PBE0": 0.7, "HISS": 0.74, "HSE06, relaxed": 0.69}, "barrier_eV": {"r²SCAN": 1.38, "HSE06": 1.44, "DD-PBE0": 1.45, "HISS": 1.5}, "barrier's_range_across_methods": {"eV": 0.12, "percent_of_their_mean": 9}, "zero-point_change_eV": -0.06, "other_saddles_that_slow_it": [{"over_r²SCAN's_highest_eV": {"r²SCAN": -0.05, "HSE06": 0.0, "DD-PBE0": 0.01, "HISS": 0.1}, "imaginary_wavenumber_cm⁻¹": 158, "zero-point_change_eV": -0.08, "prefactor_THz": {"100 °C": 1500.0, "250 °C": 1200.0, "400 °C": 1100.0}}, {"over_r²SCAN's_highest_eV": {"r²SCAN": -0.13, "HSE06": -0.06, "DD-PBE0": -0.05, "HISS": 0.02}, "imaginary_wavenumber_cm⁻¹": 100, "zero-point_change_eV": -0.09, "prefactor_THz": {"100 °C": 3500.0, "250 °C": 2900.0, "400 °C": 2700.0}}], "rates": {"100 °C": {"prefactor_THz": 6800.0, "log10_of_the_rate_per_second": {"r²SCAN": -3.1, "HSE06": -4.4, "DD-PBE0": -4.7, "HISS": -6.5}, "range_in_decades": 3.4}, "250 °C": {"prefactor_THz": 6700.0, "log10_of_the_rate_per_second": {"r²SCAN": 2.1, "HSE06": 1.1, "DD-PBE0": 0.9, "HISS": -0.4}, "range_in_decades": 2.5}, "400 °C": {"prefactor_THz": 6700.0, "log10_of_the_rate_per_second": {"r²SCAN": 4.9, "HSE06": 4.2, "DD-PBE0": 4.0, "HISS": 3.0}, "range_in_decades": 1.9}}, "notes": ["At the saddle, a run in relaxed HSE06 failed.", "Its prefactor is unusually large, as the modes are much softer at the saddle. The harmonic rate may be too high.", "Its rates count the other saddles given too, while the barrier and the prefactor beside them are those of r²SCAN's highest alone. A height over it is from single points at both saddles, as the search left them, with spin tested only at a narrow gap."]}]}, {"charge": "0", "start": {"vacant_O_site_in_the_perfect_film": {"its_metals_(and_how_many_O_each_has)": "Zn at 1.99 Å (5 O), Sn at 2.02 Å (6 O), Sn at 2.03 Å (6 O)", "Bader_charge_e": -1.3, "electron's_potential_energy_over_the_mean_at_O_eV": 0.14}, "trapped_electrons": {"of_the_highest_filled_level": "Sn with 5 O has 23% (and gains 0.80 e), Sn with 5 O has 9% (and gains 0.34 e)", "closest_of_those_metals": "Sn–Sn at 3.55 Å, against 3.83 in the perfect film"}}, "search": "13 relaxations at neighbouring places, 12 NEBs and 11 saddles", "ionising": "It can give electrons to the conduction band. In r²SCAN the lowest such way found has its top 0.54 eV over the start. That is only an upper bound, and has no rate, since the band lies well over its true edge at this k-point. That way is lower than any hop that was found at this charge, so in r²SCAN it would probably ionise first.", "hops": [{"hop": "the vacancy moves", "saddles_on_the_way": 1, "film's_change": {"furthest_move": "O by 2.75 Å", "move_over_0.5_Å": "1 O", "bonds_broken": "1 Sn–O and 1 Zn–O", "bonds_made": "1 Sn–O and 2 Zn–O"}, "saddle": {"its_unstable_mode_moves_most": "O", "moving_O's_metals": "Zn at 1.98 Å (4 O), Sn at 2.01 Å (5 O), Sn at 2.43 Å (5 O)", "atoms_within_3.5_Å_of_the_moving_O_xyz": "O 0.00 0.00 0.00; Zn 0.62 1.59 -0.99; Sn -0.76 -1.83 -0.35; Sn -1.58 1.05 1.52; O 2.22 1.53 0.29; O 0.04 -2.31 1.48; O -0.93 -1.19 -2.37; Sn 2.98 -0.40 -0.25; O 0.10 1.16 2.85; O 0.12 1.23 -2.84; Zn 0.87 -0.57 -2.95; O -2.75 -1.56 -0.09; O 2.54 0.13 -2.18; Zn -1.78 0.78 -2.82; Zn 1.56 2.22 2.17", "imaginary_wavenumber_cm⁻¹": 232}, "end": {"trapped_electrons": {"of_the_highest_filled_level": "Sn with 4 O has 28% (and gains 1.01 e)"}, "metals_about_the_emptied_site": "Sn2Zn"}, "end_over_the_start_eV": {"r²SCAN": -0.54, "HSE06": -0.65, "DD-PBE0": -0.69, "HISS": -0.88, "HSE06, relaxed": -0.64}, "barrier_eV": {"r²SCAN": 1.12, "HSE06": 1.21, "DD-PBE0": 1.26, "HISS": 1.43, "HSE06, relaxed": 1.2}, "barrier's_range_across_methods": {"eV": 0.31, "percent_of_their_mean": 25}, "zero-point_change_eV": -0.03, "rates": {"100 °C": {"prefactor_THz": 76.0, "log10_of_the_rate_per_second": {"HSE06": -2.5, "DD-PBE0": -3.2, "HISS": -5.5, "HSE06, relaxed": -2.3}, "range_in_decades": 3.2}, "250 °C": {"prefactor_THz": 72.0, "log10_of_the_rate_per_second": {"HSE06": 2.2, "DD-PBE0": 1.7, "HISS": 0.1, "HSE06, relaxed": 2.3}, "range_in_decades": 2.3}, "400 °C": {"prefactor_THz": 70.0, "log10_of_the_rate_per_second": {"HSE06": 4.8, "DD-PBE0": 4.4, "HISS": 3.1, "HSE06, relaxed": 4.9}, "range_in_decades": 1.8}}, "notes": ["At the saddle, in r²SCAN, the highest filled level lies over the conduction edge or within 0.3 eV of it, so in a larger cell the band may take its electrons."]}], "notes": ["The search went on past any minimum in which its electrons stayed on the same two metals, or in the same lone pair of a Sn, Sb or Ge, and counted that as its own site."]}], "note_on_the_runs": "A run of rough relaxations has up to four, with the time of all and the steps of the longest.", "run_times": ["rough r²SCAN relaxations of a search, in our DFT code, 10 runs (153 atoms): 166 to 1,678 s each on 4 vCPUs (AMD EPYC, Intel Xeon).", "rough r²SCAN bands, with their saddles and descents, in our DFT code, 69 runs (153 atoms): 162 to 5,588 s each on 4 vCPUs (AMD EPYC, Intel Xeon).", "r²SCAN saddle search and single point, in our DFT code, 5 runs (153 atoms): 325 to 577 s each on 8 vCPUs (AMD EPYC, Intel Xeon).", "single points in HSE06, DD-PBE0, HISS, with the search for lower states, in our DFT code, 8 runs (153 atoms): 37 to 111 s each on one H100.", "r²SCAN relaxation and single point, in our DFT code, 4 runs (153 atoms): 197 to 356 s each on 8 vCPUs (AMD EPYC, Intel Xeon).", "HSE06 relaxation and single point, in our DFT code, 4 runs (153 atoms): 21 to 27 s each on one H100.", "the whole cell's rough r²SCAN force constants, by finite differences, in our DFT code, 8 runs (153 atoms): 129 to 161 s each on one H100.", "HSE06 saddle search and single point, in our DFT code, 2 runs (153 atoms): 27 to 30 s each on one H100.", "single points in r²SCAN, HSE06, DD-PBE0, HISS, with the search for lower states, in our DFT code, 3 runs (153 atoms): 37 to 90 s each on one H100."]}